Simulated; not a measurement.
{"material": "amorphous Si₉₃Sr₇ oxide", "family": "silicate, aluminate and oxynitride glasses", "design": {"Al": 0, "Mg": 0, "Sr": 7, "La": 0, "Y": 0, "Sc": 0, "Ta": 0, "Ti": 0, "nitrogen": 0}, "nominal_atomic_percent": {"Si": 31.74, "Sr": 2.39, "O": 65.87}, "method": "One small cell of this glass, which a learned potential quenched from the melt. r²SCAN in the DFT code relaxed the atoms without spin, in a cell whose volume the potential had set, and HSE06 was run on the result. A gap lies between a cell's highest filled and lowest empty levels at Γ, so tail and defect states count. The formation energy is from the elements' crystals and O₂ and N₂ molecules, with no correction. The quench is many orders of magnitude faster than any real melt's, and the glass has no hydrogen or pores, so a deposited film may be denser or lighter. This composition may crystallise or unmix when it is really melted.", "check_against_measurements": "None of these values has been checked against measurements.", "atoms_in_the_cell": {"O": 52, "Si": 25, "Sr": 2}, "shows_crystalline_order": false, "formation_energy_ev_per_atom": -2.94, "r2scan_gap_ev": 4.795, "hse06_gap_ev": 5.83, "relaxation": {"converged": true, "steps": 9, "energy_change_ev": -0.072, "largest_force_left_ev_per_angstrom": 0.057}, "structure_from_the_learned_potential": {"cubic_cell_side_angstrom": 10.635, "positions_angstrom": {"O": [[0.561, 9.194, 3.492], [6.001, 5.432, 10.194], [1.474, 1.501, 5.955], [4.294, 6.163, 4.513], [8.49, 9.021, 3.045], [4.336, 3.252, 8.876], [9.717, 3.439, 9.79], [8.35, 5.352, 0.713], [3.466, 5.805, 0.49], [4.917, 3.363, 0.777], [1.466, 10.476, 10.541], [8.933, 8.264, 7.263], [4.399, 8.196, 0.373], [4.962, 1.542, 4.993], [2.737, 8.52, 4.703], [5.374, 5.206, 6.63], [2.451, 9.779, 6.916], [0.704, 4.04, 5.91], [3.904, 7.525, 6.812], [1.539, 2.528, 10.51], [5.391, 5.494, 2.168], [2.037, 1.175, 8.382], [6.294, 1.568, 9.809], [7.065, 7.67, 0.169], [0.416, 4.844, 0.513], [2.906, 10.337, 2.738], [9.55, 2.204, 6.13], [10.517, 10.489, 7.25], [8.373, 6.293, 8.961], [5.911, 9.661, 9.511], [8.134, 10.546, 8.515], [9.718, 0.591, 2.417], [8.06, 5.872, 6.478], [10.596, 6.178, 7.287], [1.331, 4.304, 8.518], [2.539, 7.719, 2.259], [7.47, 0.697, 5.81], [6.732, 5.293, 4.366], [9.311, 3.145, 1.758], [10.301, 8.969, 1.126], [6.285, 10.291, 3.969], [5.695, 0.692, 7.412], [1.787, 7.866, 10.429], [6.228, 7.684, 3.362], [4.93, 9.603, 5.86], [0.205, 2.502, 3.837], [3.773, 1.192, 10.508], [7.191, 3.37, 6.125], [6.281, 9.657, 1.558], [10.294, 8.996, 9.27], [8.209, 2.292, 3.871], [2.687, 5.318, 6.589]], "Si": [[0.32, 2.56, 5.444], [1.407, 0.337, 7.124], [9.933, 9.61, 2.561], [2.205, 9.018, 3.249], [0.668, 9.054, 10.508], [2.215, 1.15, 10.009], [4.897, 5.017, 0.702], [9.023, 6.657, 7.516], [9.495, 4.237, 0.607], [3.516, 8.909, 6.042], [1.134, 5.054, 7.09], [6.866, 9.141, 3.034], [5.849, 0.318, 5.596], [4.877, 2.388, 10.047], [5.888, 8.789, 0.215], [9.533, 2.1, 2.943], [4.061, 6.084, 6.133], [7.442, 6.191, 10.283], [6.542, 0.319, 8.737], [0.711, 3.78, 9.908], [9.399, 9.61, 8.069], [6.864, 4.944, 5.939], [8.059, 2.141, 5.49], [5.647, 6.196, 3.579], [3.034, 7.381, 0.747]], "Sr": [[3.907, 2.699, 6.752], [4.721, 1.076, 2.584]]}}, "structure_relaxed_by_dft": {"cubic_cell_side_angstrom": 10.635, "positions_angstrom": {"O": [[0.564, 9.2, 3.527], [6.021, 5.442, 10.194], [1.433, 1.445, 5.935], [4.291, 6.192, 4.513], [8.507, 9.003, 3.036], [4.345, 3.261, 8.831], [9.721, 3.472, 9.793], [8.363, 5.358, 0.729], [3.462, 5.807, 0.458], [4.902, 3.384, 0.742], [1.462, 10.494, 10.529], [8.919, 8.251, 7.275], [4.428, 8.176, 0.439], [4.98, 1.551, 4.998], [2.742, 8.476, 4.701], [5.358, 5.217, 6.614], [2.452, 9.776, 6.891], [0.767, 3.986, 5.958], [3.935, 7.549, 6.829], [1.534, 2.537, 10.474], [5.369, 5.523, 2.153], [2.039, 1.164, 8.356], [6.28, 1.572, 9.802], [7.102, 7.679, 0.16], [0.432, 4.833, 0.54], [2.896, 10.307, 2.744], [9.525, 2.237, 6.149], [10.497, 10.463, 7.273], [8.393, 6.271, 8.967], [5.893, 9.654, 9.525], [8.115, 10.519, 8.52], [9.736, 0.586, 2.44], [8.039, 5.865, 6.483], [10.576, 6.149, 7.27], [1.351, 4.346, 8.541], [2.511, 7.701, 2.248], [7.468, 0.699, 5.841], [6.721, 5.311, 4.351], [9.326, 3.142, 1.76], [10.352, 8.971, 1.152], [6.327, 10.312, 3.968], [5.672, 0.67, 7.414], [1.819, 7.889, 10.408], [6.213, 7.709, 3.359], [4.926, 9.609, 5.807], [0.193, 2.514, 3.854], [3.772, 1.208, 10.476], [7.158, 3.377, 6.095], [6.303, 9.659, 1.558], [10.279, 8.97, 9.294], [8.21, 2.28, 3.885], [2.673, 5.375, 6.579]], "Si": [[0.306, 2.534, 5.46], [1.389, 0.31, 7.124], [9.951, 9.605, 2.58], [2.2, 8.993, 3.255], [0.689, 9.064, 10.514], [2.219, 1.16, 9.983], [4.898, 5.037, 0.682], [9.012, 6.642, 7.511], [9.512, 4.244, 0.617], [3.525, 8.91, 6.028], [1.142, 5.058, 7.101], [6.885, 9.154, 3.037], [5.851, 0.321, 5.596], [4.868, 2.402, 10.015], [5.906, 8.781, 0.232], [9.528, 2.098, 2.954], [4.06, 6.116, 6.129], [7.463, 6.193, 10.291], [6.517, 0.31, 8.742], [0.712, 3.801, 9.911], [9.384, 9.589, 8.096], [6.842, 4.949, 5.918], [8.041, 2.139, 5.501], [5.634, 6.222, 3.569], [3.038, 7.383, 0.75]], "Sr": [[3.863, 2.68, 6.723], [4.713, 1.038, 2.601]]}}, "run_times": ["a learned potential's quench at 7 K/ps in LAMMPS, 4 melts to a run, 4 runs (399 to 401 atoms): 3,899 to 3,991 s each on 4 vCPUs (AMD EPYC).", "a learned potential's quench of 6 small cells in LAMMPS (79 atoms): 192 s on 4 vCPUs (AMD EPYC).", "r²SCAN relaxation, 6 runs (79 atoms): 38 to 92 s each on 16 vCPUs (AMD EPYC, Intel Xeon).", "r²SCAN single point, 6 runs (79 atoms): 9 to 15 s each on 16 vCPUs (Intel Xeon).", "HSE06 single point, 6 runs (79 atoms): 19 to 37 s each on 16 vCPUs (Intel Xeon)."]}